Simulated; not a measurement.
{"material": "amorphous Si₄₅Y₂₆Mg₂₀Ti₉ oxide", "family": "silicate, aluminate and oxynitride glasses", "design": {"Al": 0, "Mg": 20, "Sr": 0, "La": 0, "Y": 26, "Sc": 0, "Ta": 0, "Ti": 9, "nitrogen": 0}, "nominal_atomic_percent": {"Si": 16.85, "Y": 9.74, "Mg": 7.49, "Ti": 3.37, "O": 62.55}, "method": "One small cell of this glass, which a learned potential quenched from the melt. r²SCAN in the DFT code relaxed the atoms without spin, in a cell whose volume the potential had set, and HSE06 was run on the result. A gap lies between a cell's highest filled and lowest empty levels at Γ, so tail and defect states count. The formation energy is from the elements' crystals and O₂ and N₂ molecules, with no correction. The quench is many orders of magnitude faster than any real melt's, and the glass has no hydrogen or pores, so a deposited film may be denser or lighter. This composition may crystallise or unmix when it is really melted.", "check_against_measurements": "None of these values has been checked against measurements.", "atoms_in_the_cell": {"Mg": 6, "O": 50, "Si": 13, "Ti": 3, "Y": 8}, "shows_crystalline_order": false, "formation_energy_ev_per_atom": -3.183, "r2scan_gap_ev": 3.576, "hse06_gap_ev": 4.914, "relaxation": {"converged": true, "steps": 9, "energy_change_ev": -0.159, "largest_force_left_ev_per_angstrom": 0.049}, "structure_from_the_learned_potential": {"cubic_cell_side_angstrom": 10.155, "positions_angstrom": {"Mg": [[4.804, 2.472, 9.688], [9.438, 8.204, 0.767], [2.658, 0.786, 2.14], [4.821, 1.682, 4.559], [8.832, 7.833, 8.052], [1.628, 1.704, 4.936]], "O": [[2.736, 7.901, 3.383], [2.225, 6.42, 0.583], [4.401, 8.188, 8.814], [2.403, 6.659, 8.104], [4.975, 3.433, 5.469], [1.912, 5.585, 5.688], [6.079, 2.125, 2.811], [1.068, 4.703, 9.058], [9.431, 2.322, 9.384], [8.534, 2.669, 1.998], [9.642, 5.1, 4.638], [7.024, 4.539, 3.154], [0.177, 8.725, 2.386], [4.035, 0.806, 8.744], [0.065, 7.223, 9.4], [7.879, 9.507, 7.3], [8.62, 4.914, 0.156], [9.628, 6.375, 6.857], [1.743, 4.224, 2.29], [6.417, 3.571, 0.649], [7.089, 8.297, 5.082], [5.443, 6.683, 3.609], [1.466, 10.141, 3.958], [7.052, 4.852, 8.371], [8.212, 3.405, 6.171], [6.574, 2.232, 8.127], [2.792, 1.701, 6.52], [0.542, 3.427, 6.495], [4.09, 7.526, 6.251], [6.565, 5.446, 5.652], [7.543, 8.273, 9.682], [4.717, 0.095, 3.02], [6.116, 6.102, 0.369], [3.526, 2.535, 1.117], [5.866, 0.289, 5.569], [1.475, 1.153, 8.719], [8.542, 0.366, 4.929], [3.034, 2.267, 3.627], [2.88, 9.532, 0.819], [4.518, 3.848, 8.146], [0.802, 1.487, 1.209], [7.896, 7.298, 1.897], [9.56, 9.956, 9.86], [10.116, 2.49, 4.198], [5.366, 8.32, 1.187], [7.463, 10.091, 2.191], [0.377, 7.567, 4.647], [5.715, 0.748, 0.502], [4.222, 4.573, 2.805], [2.476, 9.283, 7.379]], "Si": [[1.25, 8.539, 3.59], [7.384, 9.786, 5.739], [7.069, 3.264, 2.17], [0.451, 6.188, 5.547], [9.561, 3.525, 5.282], [1.402, 6.315, 9.383], [6.008, 0.575, 2.139], [2.721, 0.696, 7.784], [3.361, 7.904, 7.599], [7.043, 4.886, 9.991], [6.765, 7.577, 0.771], [0.329, 1.115, 9.833], [3.119, 3.416, 2.426]], "Ti": [[6.085, 3.661, 7.122], [4.335, 9.51, 10.08], [5.507, 4.9, 4.33]], "Y": [[3.81, 6.659, 1.919], [7.579, 0.551, 9.102], [0.117, 3.718, 1.081], [9.372, 0.69, 3.007], [9.235, 4.206, 8.064], [2.581, 4.185, 7.149], [4.86, 8.541, 4.6], [7.87, 6.625, 4.013]]}}, "structure_relaxed_by_dft": {"cubic_cell_side_angstrom": 10.155, "positions_angstrom": {"Mg": [[4.768, 2.431, 9.737], [9.429, 8.222, 0.768], [2.691, 0.791, 2.175], [4.843, 1.692, 4.562], [8.854, 7.845, 8.021], [1.637, 1.705, 4.956]], "O": [[2.732, 7.905, 3.384], [2.231, 6.457, 0.545], [4.336, 8.183, 8.837], [2.347, 6.687, 8.059], [5.052, 3.447, 5.493], [1.929, 5.597, 5.634], [6.095, 2.118, 2.82], [1.08, 4.724, 9.048], [9.417, 2.297, 9.372], [8.533, 2.668, 1.997], [9.652, 5.11, 4.614], [7.048, 4.532, 3.157], [0.184, 8.736, 2.381], [4.025, 0.781, 8.77], [0.036, 7.223, 9.398], [7.887, 9.511, 7.283], [8.62, 4.924, 0.151], [9.66, 6.369, 6.846], [1.739, 4.205, 2.288], [6.41, 3.562, 0.646], [7.121, 8.325, 5.047], [5.455, 6.689, 3.58], [1.475, 10.144, 3.962], [7.027, 4.795, 8.375], [8.216, 3.42, 6.155], [6.509, 2.15, 8.102], [2.796, 1.73, 6.546], [0.548, 3.47, 6.496], [4.126, 7.482, 6.278], [6.607, 5.521, 5.601], [7.52, 8.294, 9.687], [4.716, 0.103, 3.02], [6.122, 6.092, 0.364], [3.535, 2.518, 1.164], [5.854, 0.277, 5.575], [1.468, 1.135, 8.709], [8.515, 0.421, 4.935], [3.046, 2.271, 3.66], [2.875, 9.537, 0.811], [4.488, 3.809, 8.176], [0.819, 1.499, 1.188], [7.899, 7.302, 1.877], [9.565, 9.939, 9.859], [10.132, 2.49, 4.204], [5.35, 8.295, 1.203], [7.463, 10.085, 2.189], [0.37, 7.593, 4.656], [5.71, 0.734, 0.507], [4.227, 4.559, 2.83], [2.509, 9.302, 7.311]], "Si": [[1.251, 8.551, 3.584], [7.377, 9.804, 5.728], [7.064, 3.257, 2.166], [0.46, 6.19, 5.522], [9.57, 3.535, 5.28], [1.389, 6.344, 9.365], [6.01, 0.569, 2.144], [2.732, 0.697, 7.788], [3.351, 7.905, 7.582], [7.044, 4.871, 9.997], [6.75, 7.571, 0.769], [0.323, 1.105, 9.831], [3.125, 3.418, 2.459]], "Ti": [[6.02, 3.595, 7.186], [4.33, 9.488, 10.102], [5.57, 4.925, 4.35]], "Y": [[3.787, 6.615, 1.95], [7.578, 0.5, 9.12], [0.124, 3.701, 1.067], [9.363, 0.702, 3.025], [9.22, 4.21, 8.043], [2.524, 4.25, 7.171], [4.869, 8.521, 4.611], [7.894, 6.658, 3.991]]}}, "run_times": ["a learned potential's quench at 7 K/ps in LAMMPS, 4 melts to a run, 4 runs (398 to 403 atoms): 3,920 to 4,478 s each on 4 vCPUs (AMD EPYC).", "a learned potential's quench of 6 small cells in LAMMPS (80 atoms): 271 s on 4 vCPUs (AMD EPYC).", "r²SCAN relaxation, 6 runs (80 to 83 atoms): 29 to 85 s each on 16 vCPUs (AMD EPYC, Intel Xeon).", "r²SCAN single point, 6 runs (80 to 83 atoms): 6 to 9 s each on 16 vCPUs (AMD EPYC, Intel Xeon).", "HSE06 single point, 6 runs (80 to 83 atoms): 14 to 29 s each on 16 vCPUs (AMD EPYC, Intel Xeon)."]}